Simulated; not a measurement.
{"subject": "Diffusion of S along the coincidence interface of Rh(111) with Ti-terminated TiN(111)", "series": ["Solutes and the host's own atoms diffusing along the coincidence interface of Rh(111) with Ti-terminated TiN(111), in which the moving element changes", "Diffusion of S along interfaces of Rh (fcc), in which the liner or cap changes"], "method": "Plane-wave PAW r²SCAN, at a cutoff of 510 eV, with no spin–orbit coupling, zero-point energy, tunnelling or entropy. The periodic cell has 187 sites and one defect, 10.7 Å from its images. Its size is fixed, as are the atoms at its second interface, 13.2 Å away through the Rh and 9.4 Å on the other side. The perfect crystal's cell has 108 sites, and meshes that are about as dense. A learned potential proposed the defect's forms and the hops between them, some of several atoms at once, from 4.5 Å into the Rh, where heights are negative, to 1.0 Å beyond the interface. The guest wasn't tried on the sites of the TiN or inside that, where it may lie lower. An optimiser of ours then relaxed on r²SCAN's forces the forms that might be lowest, and the forms and saddles of the lowest routes, aiming at 0.03 eV/Å, on 4 k-points and with a Gaussian smearing of 0.25 eV. Those runs had no spin. It passed by those of the host's hops that the potential, corrected by the case's DFT results, put about 0.3 eV or more under their route's top. For some lesser hop it found only a path that stays under the route's top, and no saddle. Hops in which atoms pass from site to site in a ring round the cell were left out. Each relaxed hop was traced from end to end, in steps that move no atom by more than about 1 Å, so a short one may have no points but its ends and its top. No frequencies were calculated. Each energy is a single point on 25 k-points, with a search for lower electronic states, extrapolated from a smearing of 0.15 eV. There the program solves a few k-points and interpolates to the rest, and the search's trials take a coarser mesh. The other methods are such single points on r²SCAN's deciding structures, on 25 k-points, scaled to their own volume of Rh: PBEsol (480 eV, lengths × 0.9943) and RPBE (480 eV, lengths × 1.0142). Lengths, charges and moments are r²SCAN's. A route is a chain of hops that carries S on without end, at least partly along the named direction, and its migration barrier is its highest point over that defect's lowest form. A guest and its vacancy or extra atom travel together, within about half the cell's width, so routes on which they part are left out. Each activation energy counts from the lowest state in its own cell, so where the interface binds the mover it can have a higher one than the crystal and still carry more. An activation energy adds the cost of forming that defect from the lowest state of S in the same cell, with the host's atoms taken from or given to the perfect crystal.", "known_errors": "In random cases without a gap, a second search, twice as hard and on another potential, changed the easiest direction's value by 0.03 eV on average (2% of the mean value), and by over 0.1 eV in 4 of 32, and the other direction's by 0.02 eV on average (1% of the mean value), and by over 0.1 eV in 3 of 32. In tests, mostly of metals' grain boundaries, a new search in a cell of about twice the area changed the easiest direction's value by 0.15 eV on average (8% of the mean value), and by over 0.1 eV in 7 of 12, and the other direction's by 0.13 eV on average (6% of the mean value), and by over 0.1 eV in 3 of 11. One ordered boundary or interface at 0 K isn't a real one, which is more disordered and has many routes.", "lab_check": "This sort missed its lab check, of activation energies along wires' interfaces. Differences between liners or caps were off by 0.39 eV, or 128% of their measured size. Real liners and caps are often amorphous, and ours are crystals.", "clean_interface": {"method": "r²SCAN", "surface_cells_of_wire_and_partner": [16, 13], "angle_between_their_shortest_lattice_vectors_deg": 13.9, "wire_strain_percent": 0, "partner_principal_strains_percent": [-0.4, -0.4], "wire_thickness_A": 13.2, "partner_thickness_A": 9.4, "wire_atoms_in_a_full_layer": 16, "wire_atoms_added_at_the_interface": 0, "wires_outer_layers": [{"atoms": 16, "spacing_from_the_partners_first_layer_A": 2.15}], "pairs_across_the_interface": {"Rh-N": {"shortest_A": 3.32}, "Rh-Ti": {"shortest_A": 2.34, "within_3.62_A": {"pairs_per_nm2": 54.0, "mean_A": 2.91}}}, "work_of_separation_J_m2": 5.56, "work_of_parting_one_layer_within_the_wire_J_m2": 3.4, "found_by": "learned potentials' searches over translations and the number of the wire's atoms, with the lowest forms relaxed in r²SCAN. The orientation and termination were chosen, and the interface was kept sharp."}, "doubts": ["Some of these results are doubtful; see the notes after them."], "in_the_perfect_crystal": [{"defect": "S on a site", "searched": {"PET-MAD": {"starts": 5, "forms": 1}, "r²SCAN": {"forms": 1}}, "forms": [{"form": "A", "S": {"neighbours_A": {"Rh": [2.34, 2.34, 2.34, 2.34]}, "next_atom_beyond_those_A": 2.76, "Voronoi_volume_A3": 13.6, "from_the_nearest_Rh_site_A": 0.58, "Bader_charge_e": -0.33}, "over_the_lowest_form_eV": {"r²SCAN": 0.0}}], "lowest_form_over_the_lowest_state_of_S_here_eV": {"r²SCAN": 0.0, "PBEsol": 0.0, "RPBE": 0.0}}, {"defect": "S in place of Rh, with one Rh vacancy", "searched": {"PET-MAD": {"starts": 20, "forms": 13, "paths": 156}, "r²SCAN": {"forms": 2, "paths": 8, "further_tops_looked_at": 1}}, "forms": [{"form": "A", "S": {"neighbours_A": {"Rh": [2.31, 2.31, 2.32, 2.32]}, "next_atom_beyond_those_A": 2.85, "Voronoi_volume_A3": 15.9, "from_the_nearest_Rh_site_A": 0.9, "Bader_charge_e": -0.32}, "emptiest_Rh_site_before_it_was_emptied": {"neighbours_A": {"Rh": [2.69, 2.69, 2.69, 2.69, 2.69, 2.69, 2.69, 2.69, 2.69, 2.69, 2.69, 2.69]}, "next_atom_beyond_those_A": 3.8, "Voronoi_volume_A3": 13.7}, "nearest_atom_to_that_site_now_A": 1.79, "S_to_that_A": 1.79, "over_the_lowest_form_eV": {"r²SCAN": 0.0}}, {"form": "B", "S": {"neighbours_A": {"Rh": [2.29, 2.3, 2.43, 2.45]}, "next_atom_beyond_those_A": 2.74, "Voronoi_volume_A3": 14.9, "from_the_nearest_Rh_site_A": 0.53, "Bader_charge_e": -0.34}, "emptiest_Rh_site_before_it_was_emptied": {"neighbours_A": {"Rh": [2.69, 2.69, 2.69, 2.69, 2.69, 2.69, 2.69, 2.69, 2.69, 2.69, 2.69, 2.69]}, "next_atom_beyond_those_A": 3.8, "Voronoi_volume_A3": 13.7}, "nearest_atom_to_that_site_now_A": 2.56, "S_to_that_A": 2.56, "over_the_lowest_form_eV": {"r²SCAN": 0.26}}], "lowest_form_over_the_lowest_state_of_S_here_eV": {"r²SCAN": 1.12, "PBEsol": 1.4, "RPBE": 1.12}, "main_hops": [{"hop": 1, "between_forms": ["B", "A"], "atoms_that_move_A": [["S", 1.69]], "S_at_the_top": {"neighbours_A": {"Rh": [2.27, 2.32, 2.45, 2.57, 2.66, 2.82, 2.86]}, "next_atom_beyond_those_A": 2.94, "Voronoi_volume_A3": 15.0, "Bader_charge_e": -0.35}, "top_over_its_two_ends_eV": {"r²SCAN": [0.0, 0.26]}, "top_over_the_lowest_form_eV": {"r²SCAN": 0.26}}, {"hop": 2, "between_forms": ["B", "A"], "atoms_that_move_A": [["Rh", 2.6]], "Rh_at_the_top": {"neighbours_A": {"S": [2.23], "Rh": [2.47, 2.56, 2.64, 2.64, 2.84]}, "next_atom_beyond_those_A": 3.09, "Voronoi_volume_A3": 17.2, "Bader_charge_e": 0.13}, "top_over_its_two_ends_eV": {"r²SCAN": [0.79, 1.05]}, "top_over_the_lowest_form_eV": {"r²SCAN": 1.05}}], "lowest_route_in_any_direction": {"hops_in_a_repeat": 6, "repeat_A": 2.69, "highest_hop": 2, "migration_barrier_eV": {"r²SCAN": 1.05, "PBEsol": 1.11, "RPBE": 0.96}}}, {"defect": "S as an interstitial, or on a site beside an interstitial Rh atom", "searched": {"PET-MAD": {"starts": 45, "forms": 3, "paths": 24}, "r²SCAN": {"forms": 2, "paths": 1}}, "forms": [{"form": "A", "S": {"neighbours_A": {"Rh": [2.13, 2.13, 2.13, 2.13, 2.13, 2.13]}, "next_atom_beyond_those_A": 3.34, "Voronoi_volume_A3": 9.7, "from_the_nearest_Rh_site_A": 1.9, "Bader_charge_e": -0.2}, "over_the_lowest_form_eV": {"r²SCAN": 0.0}}, {"form": "B", "S": {"neighbours_A": {"Rh": [2.04, 2.04, 2.04, 2.04]}, "next_atom_beyond_those_A": 3.17, "Voronoi_volume_A3": 11.7, "from_the_nearest_Rh_site_A": 1.64, "Bader_charge_e": -0.05}, "over_the_lowest_form_eV": {"r²SCAN": 1.39}}], "lowest_form_over_the_lowest_state_of_S_here_eV": {"r²SCAN": 0.86, "PBEsol": 1.03, "RPBE": 0.73}, "main_hops": [{"hop": 1, "between_forms": ["B", "A"], "atoms_that_move_A": [["S", 1.64]], "S_at_the_top": {"neighbours_A": {"Rh": [2.01, 2.01, 2.02, 2.27]}, "next_atom_beyond_those_A": 2.66, "Voronoi_volume_A3": 10.9, "Bader_charge_e": -0.14}, "top_over_its_two_ends_eV": {"r²SCAN": [0.48, 1.87]}, "top_over_the_lowest_form_eV": {"r²SCAN": 1.87}}], "lowest_route_in_any_direction": {"hops_in_a_repeat": 2, "repeat_A": 2.69, "highest_hop": 1, "migration_barrier_eV": {"r²SCAN": 1.87, "PBEsol": 1.97, "RPBE": 1.74}}}], "at_the_interface": [{"defect": "S on a site", "searched": {"PET-MAD": {"starts": 28, "forms": 14}, "r²SCAN": {"forms": 2}}, "forms": [{"form": "A", "S": {"height_A": -1.57, "neighbours_A": {"Rh": [2.29, 2.37, 2.46, 2.48, 2.51, 2.67, 2.8, 2.96, 3.03], "Ti": [2.41]}, "next_atom_beyond_those_A": 3.4, "Voronoi_volume_A3": 12.9, "from_the_nearest_Rh_site_A": 0.57, "Bader_charge_e": -0.59}, "over_the_lowest_form_eV": {"r²SCAN": 0.0}}, {"form": "B", "S": {"height_A": -1.47, "neighbours_A": {"Rh": [2.33, 2.36, 2.38, 2.4, 2.7, 2.73, 2.75], "Ti": [2.43]}, "next_atom_beyond_those_A": 3.07, "Voronoi_volume_A3": 13.1, "from_the_nearest_Rh_site_A": 0.38, "Bader_charge_e": -0.6}, "over_the_lowest_form_eV": {"r²SCAN": 0.03}}], "lowest_form_over_the_lowest_state_of_S_here_eV": {"r²SCAN": 0.0, "PBEsol": 0.0, "RPBE": 0.0}}, {"defect": "S in place of Rh, with one Rh vacancy", "searched": {"PET-MAD": {"starts": 292, "forms": 297, "paths": 597}, "r²SCAN": {"forms": 15, "paths": 12, "further_tops_looked_at": 16}}, "forms": [{"form": "A", "S": {"height_A": -0.9, "neighbours_A": {"Rh": [2.34, 2.34, 2.44], "Ti": [2.39, 2.4]}, "next_atom_beyond_those_A": 3.17, "Voronoi_volume_A3": 15.9, "from_the_nearest_Rh_site_A": 1.18, "Bader_charge_e": -0.86}, "emptiest_Rh_site_before_it_was_emptied": {"height_A": -1.18, "neighbours_A": {"Ti": [2.34], "Rh": [2.65, 2.65, 2.65, 2.66, 2.68, 2.69, 2.7, 2.71, 2.73]}, "next_atom_beyond_those_A": 3.4, "Voronoi_volume_A3": 14.0}, "nearest_atom_to_that_site_now_A": 1.53, "S_to_that_A": 1.53, "over_the_lowest_form_eV": {"r²SCAN": 0.0}}, {"form": "B", "S": {"height_A": -0.78, "neighbours_A": {"Rh": [2.29, 2.45, 2.59], "Ti": [2.4, 2.52, 2.61]}, "next_atom_beyond_those_A": 3.19, "Voronoi_volume_A3": 16.5, "from_the_nearest_Rh_site_A": 1.17, "Bader_charge_e": -0.93}, "emptiest_Rh_site_before_it_was_emptied": {"height_A": -1.03, "neighbours_A": {"Rh": [2.66, 2.66, 2.66, 2.74, 2.74, 2.74, 2.77, 2.77, 2.77], "Ti": [2.7, 2.7, 2.7]}, "next_atom_beyond_those_A": 3.32, "Voronoi_volume_A3": 14.1}, "nearest_atom_to_that_site_now_A": 1.59, "S_to_that_A": 1.59, "over_the_lowest_form_eV": {"r²SCAN": 1.11}}, {"form": "C", "S": {"height_A": -0.98, "neighbours_A": {"Rh": [2.36, 2.4, 2.41, 2.76, 2.86, 2.88, 2.92, 2.94], "Ti": [2.55, 2.72, 2.8]}, "next_atom_beyond_those_A": 3.06, "Voronoi_volume_A3": 13.6, "from_the_nearest_Rh_site_A": 0.21, "Bader_charge_e": -0.74}, "emptiest_Rh_site_before_it_was_emptied": {"height_A": -1.18, "neighbours_A": {"Ti": [2.34], "Rh": [2.65, 2.65, 2.65, 2.66, 2.68, 2.69, 2.7, 2.71, 2.73]}, "next_atom_beyond_those_A": 3.4, "Voronoi_volume_A3": 14.0}, "nearest_atom_to_that_site_now_A": 2.11, "S_to_that_A": 4.82, "over_the_lowest_form_eV": {"r²SCAN": 1.52}}], "lowest_form_over_the_lowest_state_of_S_here_eV": {"r²SCAN": 0.55, "PBEsol": 0.78, "RPBE": 0.56}, "main_hops": [{"hop": 1, "between_forms": ["B", "C"], "atoms_that_move_A": [["Rh", 3.04], ["S", 1.6]], "S_at_the_top": {"height_A": -0.85, "neighbours_A": {"Rh": [2.23, 2.27, 2.42, 2.7], "Ti": [2.46, 2.53, 2.8]}, "next_atom_beyond_those_A": 3.14, "Voronoi_volume_A3": 14.8, "Bader_charge_e": -0.77}, "top_over_its_two_ends_eV": {"r²SCAN": [0.84, 0.42]}, "top_over_the_lowest_form_eV": {"r²SCAN": 1.95}}, {"hop": 2, "between_forms": ["one that isn't listed", "one that isn't listed"], "atoms_that_move_A": [["Rh", 2.14], ["S", 0.88]], "S_at_the_top": {"height_A": -1.36, "neighbours_A": {"Rh": [2.27, 2.28, 2.36, 2.38, 2.48, 2.49, 2.91], "Ti": [2.65]}, "next_atom_beyond_those_A": 3.24, "Voronoi_volume_A3": 12.7, "Bader_charge_e": -0.55}, "top_over_the_lowest_form_eV": {"r²SCAN": 1.95}}, {"hop": 3, "between_forms": ["one that isn't listed", "B"], "atoms_that_move_A": [["Rh", 2.02], ["S", 1.8], ["Rh", 1.51], ["Rh", 1.12], ["Rh", 1.02], ["Rh", 0.87], ["Rh", 0.82]], "S_at_the_top": {"height_A": -1.05, "neighbours_A": {"Rh": [2.42, 2.42, 2.43, 2.44, 2.54, 2.81], "Ti": [2.49, 2.79]}, "next_atom_beyond_those_A": 3.03, "Voronoi_volume_A3": 13.7, "Bader_charge_e": -0.71}, "top_over_the_lowest_form_eV": {"r²SCAN": 1.97}}], "lowest_route_along_[-101]": {"hops_in_a_repeat": 16, "repeat_A": {"[-101]": 5.38, "[1-21]": 9.31}, "highest_hop": 3, "migration_barrier_eV": {"r²SCAN": 1.97, "PBEsol": 2.08, "RPBE": 1.82}}, "lowest_route_along_[1-21]": {"hops_in_a_repeat": 16, "repeat_A": {"[-101]": 5.38, "[1-21]": 9.31}, "highest_hop": 3, "migration_barrier_eV": {"r²SCAN": 1.97, "PBEsol": 2.08, "RPBE": 1.82}}}, {"defect": "S as an interstitial, or on a site beside an interstitial Rh atom", "searched": {"PET-MAD": {"starts": 256, "forms": 53, "paths": 673}, "r²SCAN": {"forms": 20, "paths": 15, "further_tops_looked_at": 44}}, "forms": [{"form": "A", "S": {"height_A": -2.22, "neighbours_A": {"Rh": [2.11, 2.13, 2.15, 2.15, 2.16, 2.19]}, "next_atom_beyond_those_A": 3.29, "Voronoi_volume_A3": 9.9, "from_the_nearest_Rh_site_A": 1.84, "Bader_charge_e": -0.24}, "over_the_lowest_form_eV": {"r²SCAN": 0.0}}, {"form": "B", "S": {"height_A": -0.26, "neighbours_A": {"Rh": [2.1, 2.1, 2.1], "Ti": [2.32, 2.32, 2.32]}, "next_atom_beyond_those_A": 3.07, "Voronoi_volume_A3": 11.0, "from_the_nearest_Rh_site_A": 1.78, "Bader_charge_e": -0.79}, "over_the_lowest_form_eV": {"r²SCAN": 0.04}}, {"form": "C", "S": {"height_A": -2.23, "neighbours_A": {"Rh": [2.12, 2.13, 2.14, 2.15, 2.16, 2.17]}, "next_atom_beyond_those_A": 3.24, "Voronoi_volume_A3": 9.9, "from_the_nearest_Rh_site_A": 1.85, "Bader_charge_e": -0.24}, "over_the_lowest_form_eV": {"r²SCAN": 0.08}}, {"form": "D", "S": {"height_A": -2.53, "neighbours_A": {"Rh": [2.05, 2.06, 2.07, 2.08]}, "next_atom_beyond_those_A": 2.91, "Voronoi_volume_A3": 11.8, "from_the_nearest_Rh_site_A": 1.48, "Bader_charge_e": -0.11}, "over_the_lowest_form_eV": {"r²SCAN": 1.63}}], "lowest_form_over_the_lowest_state_of_S_here_eV": {"r²SCAN": 1.05, "PBEsol": 1.13, "RPBE": 0.79}, "main_hops": [{"hop": 1, "between_forms": ["one that isn't listed", "C"], "atoms_that_move_A": [["S", 2.76]], "S_at_the_top": {"height_A": -1.69, "neighbours_A": {"Rh": [2.04, 2.05, 2.07, 2.22]}, "next_atom_beyond_those_A": 2.62, "Voronoi_volume_A3": 11.7, "Bader_charge_e": -0.23}, "top_over_the_lowest_form_eV": {"r²SCAN": 1.72}}, {"hop": 2, "between_forms": ["A", "C"], "atoms_that_move_A": [["S", 2.64]], "S_at_the_top": {"height_A": -2.47, "neighbours_A": {"Rh": [2.03, 2.05, 2.06, 2.16]}, "next_atom_beyond_those_A": 2.71, "Voronoi_volume_A3": 11.5, "Bader_charge_e": -0.16}, "top_over_its_two_ends_eV": {"r²SCAN": [1.73, 1.65]}, "top_over_the_lowest_form_eV": {"r²SCAN": 1.73}}, {"hop": 3, "between_forms": ["D", "C"], "atoms_that_move_A": [["S", 1.72]], "S_at_the_top": {"height_A": -2.42, "neighbours_A": {"Rh": [2.01, 2.05, 2.09, 2.17]}, "next_atom_beyond_those_A": 2.49, "Voronoi_volume_A3": 11.0, "Bader_charge_e": -0.2}, "top_over_its_two_ends_eV": {"r²SCAN": [0.15, 1.7]}, "top_over_the_lowest_form_eV": {"r²SCAN": 1.78}}], "lowest_route_along_[-101]": {"hops_in_a_repeat": 7, "repeat_A": {"[-101]": 5.38, "[1-21]": 9.31}, "highest_hop": 3, "migration_barrier_eV": {"r²SCAN": 1.78, "PBEsol": 2.04, "RPBE": 1.68}}, "lowest_route_along_[1-21]": {"hops_in_a_repeat": 7, "repeat_A": {"[-101]": 5.38, "[1-21]": 9.31}, "highest_hop": 3, "migration_barrier_eV": {"r²SCAN": 1.78, "PBEsol": 2.04, "RPBE": 1.68}}}], "result": {"in the perfect crystal": {"carried_in_r²SCAN_by": "S in place of Rh, with one Rh vacancy", "activation_energy_eV": {"r²SCAN": 2.17, "PBEsol": 2.51, "RPBE": 2.08}}, "along [-101]": {"carried_in_r²SCAN_by": "S in place of Rh, with one Rh vacancy", "activation_energy_eV": {"r²SCAN": 2.52, "PBEsol": 2.86, "RPBE": 2.37}}, "along [1-21]": {"carried_in_r²SCAN_by": "S in place of Rh, with one Rh vacancy", "activation_energy_eV": {"r²SCAN": 2.52, "PBEsol": 2.86, "RPBE": 2.37}}, "segregation_energy_eV_negative_if_bound": {"r²SCAN": -0.74, "PBEsol": -0.85, "RPBE": -0.66}, "easiest_top_over_the_lowest_state_in_the_perfect_crystal_eV": {"r²SCAN": 1.78, "PBEsol": 2.01, "RPBE": 1.71}, "easiest_direction_less_the_perfect_crystal_eV": {"r²SCAN": 0.35, "PBEsol": 0.36, "RPBE": 0.3}, "agreement": "The methods agree on the sign. In r²SCAN, PBEsol and RPBE the activation energy is higher along the interface. They span 0.06 eV, or 17% of the largest.", "with_the_segregation_energy_counted": {"about": "That difference plus the segregation energy is the change in the activation energy of the flux of S, while it's dilute and in equilibrium with the perfect crystal. A strongly bound one soon fills its sites, and then gains less.", "easiest_direction_less_the_perfect_crystal_eV": {"r²SCAN": -0.39, "PBEsol": -0.5, "RPBE": -0.36}, "agreement": "The methods agree on the sign. In r²SCAN, PBEsol and RPBE that flux has a lower activation energy along the interface. They span 0.14 eV, or 28% of the largest."}, "log10_rates": {"about": "The common logarithm of (kT/h) exp(−E/kT), per second, with that activation energy as E. The prefactor is assumed, and entropies and correlation are left out, so it may be off by a few powers of ten.", "at_100_C": {"easiest direction": {"r²SCAN": -21.1, "PBEsol": -25.7, "RPBE": -19.1, "spread": 6.6}, "perfect crystal": {"r²SCAN": -16.4, "PBEsol": -21.0, "RPBE": -15.2, "spread": 5.8}}, "at_400_C": {"easiest direction": {"r²SCAN": -5.7, "PBEsol": -8.3, "RPBE": -4.6, "spread": 3.7}, "perfect crystal": {"r²SCAN": -3.1, "PBEsol": -5.6, "RPBE": -2.4, "spread": 3.2}}}}, "structures": {"of": "S in place of Rh, with one Rh vacancy, at the interface, relaxed in r²SCAN", "cell_A": [[10.7495, 0.0, 0.0], [-5.3747, 9.3093, 0.0], [5.3747, -3.1031, 22.6404]], "interface_at_z_A": 11.32, "symbols": "N N N N N N N N N N N N N Ti Ti Ti Ti Ti Ti Ti Ti Ti Ti Ti Ti Ti Rh Rh Rh Rh Rh Rh Rh Rh Rh Rh Rh Rh Rh Rh Rh Rh Ti Ti Ti Ti Ti Ti Ti Ti Ti Ti Ti Ti Ti N N N N N N N N N N N N N Ti Ti Ti Ti Ti Ti Ti Ti Ti Ti Ti Ti Ti N N N N N N N N N N N N N Ti Ti Ti Ti Ti Ti Ti Ti Ti Ti Ti Ti Ti Rh Rh Rh Rh Rh Rh Rh Rh Rh Rh Rh Rh Rh Rh Rh Rh Rh Rh Rh Rh Rh Rh Rh Rh Rh Rh Rh Rh Rh Rh Rh Rh Rh Rh Rh Rh Rh Rh Rh Rh Rh Rh Rh Rh Rh Rh Rh Rh Rh Rh Rh Rh Rh Rh Rh Rh Rh Rh Rh Rh Rh Rh Rh Rh Rh Rh Rh Rh Rh Rh Rh Rh Rh Rh Rh Rh Rh Rh S", "lowest_form_A": [[9.93, 3.37, 18.46], [12.0, 1.18, 18.49], [2.04, 4.05, 18.47], [14.06, -0.97, 18.46], [4.16, 1.89, 18.52], [4.92, 4.77, 18.52], [-0.01, 6.21, 18.44], [6.21, -0.24, 18.47], [7.03, 2.67, 18.52], [7.85, 5.52, 18.47], [8.24, -2.38, 18.46], [9.1, 0.5, 18.49], [11.13, -1.67, 18.49], [8.7, 2.19, 19.66], [10.74, 0.0, 19.64], [11.54, 2.84, 19.67], [12.8, -2.11, 19.67], [2.91, 0.68, 19.66], [3.64, 3.53, 19.66], [9.51, 5.06, 19.66], [4.99, -1.45, 19.66], [5.87, 1.4, 19.66], [6.59, 4.39, 19.66], [1.61, 5.72, 19.66], [7.88, -0.72, 19.67], [4.5, 6.45, 19.66], [-0.01, 6.21, 21.76], [3.95, -0.75, 21.79], [2.63, 1.65, 21.8], [1.39, 3.95, 21.79], [2.73, 6.26, 21.79], [6.63, -0.76, 21.79], [5.28, 1.58, 21.92], [4.09, 3.95, 21.92], [5.47, 6.21, 21.8], [9.43, -0.79, 21.76], [8.0, 1.46, 21.8], [6.73, 3.8, 21.92], [8.09, 6.13, 21.79], [12.08, -0.73, 21.76], [10.71, 1.54, 21.76], [9.42, 3.81, 21.79], [7.38, 7.15, 12.4], [9.45, 4.96, 12.28], [4.86, -1.38, 12.43], [0.85, 2.83, 12.41], [1.66, 5.78, 12.23], [7.79, -0.68, 12.38], [2.84, 0.73, 12.4], [3.73, 3.62, 12.4], [4.53, 6.48, 12.39], [10.72, -0.0, 12.42], [5.74, 1.46, 12.41], [6.6, 4.27, 12.39], [8.66, 2.12, 12.37], [-1.69, 6.66, 13.52], [0.4, 4.54, 13.48], [1.19, 7.4, 13.51], [2.49, 2.4, 13.59], [3.28, 5.27, 13.55], [9.46, -1.17, 13.56], [4.51, 0.26, 13.6], [5.36, 3.11, 13.61], [6.16, 5.95, 13.58], [12.37, -0.48, 13.58], [7.41, 0.98, 13.59], [8.25, 3.81, 13.56], [10.33, 1.68, 13.56], [7.84, 5.49, 14.75], [9.91, 3.35, 14.74], [-0.02, 6.19, 14.71], [11.98, 1.19, 14.8], [2.05, 4.08, 14.75], [2.86, 6.93, 14.74], [3.28, -0.96, 14.78], [4.12, 1.91, 14.78], [4.94, 4.78, 14.78], [11.13, -1.67, 14.79], [6.18, -0.23, 14.77], [7.01, 2.64, 14.78], [9.07, 0.5, 14.78], [9.5, 5.02, 16.0], [11.57, 2.88, 16.01], [1.63, 5.74, 16.0], [2.88, 0.71, 16.03], [3.7, 3.59, 16.04], [4.51, 6.45, 16.02], [4.95, -1.44, 16.01], [5.78, 1.44, 16.04], [6.6, 4.3, 16.04], [12.79, -2.16, 16.02], [7.84, -0.71, 16.02], [8.68, 2.17, 16.02], [10.73, 0.01, 16.03], [8.26, 3.84, 17.28], [10.34, 1.68, 17.26], [0.41, 4.54, 17.26], [12.39, -0.49, 17.26], [2.47, 2.38, 17.28], [3.28, 5.26, 17.28], [9.08, 6.68, 17.27], [4.54, 0.24, 17.28], [5.36, 3.11, 17.31], [6.18, 5.98, 17.28], [6.6, -1.9, 17.26], [7.44, 0.97, 17.28], [9.49, -1.18, 17.26], [-4.01, 8.56, 1.44], [-0.01, 1.54, 1.43], [-1.37, 3.88, 1.45], [-2.67, 6.26, 1.45], [-1.31, 8.57, 1.46], [2.68, 1.56, 1.42], [1.32, 3.86, 1.44], [0.01, 6.21, 1.49], [1.4, 8.51, 1.45], [5.41, 1.56, 1.41], [4.03, 3.87, 1.41], [2.72, 6.18, 1.45], [4.07, 8.52, 1.44], [8.08, 1.54, 1.42], [6.72, 3.9, 1.41], [5.4, 6.23, 1.42], [-2.66, 7.78, 3.64], [1.37, 0.79, 3.63], [0.01, 3.11, 3.63], [-1.33, 5.44, 3.64], [0.03, 7.77, 3.64], [4.06, 0.79, 3.62], [2.71, 3.11, 3.62], [1.37, 5.42, 3.64], [2.72, 7.75, 3.63], [6.74, 0.78, 3.62], [5.4, 3.11, 3.61], [4.07, 5.42, 3.62], [5.41, 7.75, 3.64], [9.43, 0.78, 3.63], [8.07, 3.1, 3.62], [6.74, 5.44, 3.62], [-1.3, 6.98, 5.84], [2.73, 0.0, 5.82], [1.38, 2.32, 5.82], [0.03, 4.66, 5.82], [1.38, 6.97, 5.83], [5.42, 0.0, 5.82], [4.07, 2.33, 5.82], [2.72, 4.65, 5.82], [4.07, 6.98, 5.82], [8.11, 0.0, 5.81], [6.75, 2.34, 5.81], [5.4, 4.66, 5.82], [6.76, 6.99, 5.83], [10.79, 0.0, 5.82], [9.44, 2.33, 5.81], [8.09, 4.67, 5.81], [0.04, 6.15, 8.07], [4.11, -0.76, 8.01], [2.75, 1.55, 8.02], [1.38, 3.86, 8.0], [2.74, 6.17, 8.02], [6.82, -0.77, 7.98], [5.44, 1.57, 8.0], [4.06, 3.86, 8.02], [5.42, 6.19, 8.03], [9.47, -0.78, 8.01], [8.1, 1.58, 8.01], [6.74, 3.9, 8.01], [8.11, 6.22, 8.04], [12.16, -0.76, 8.02], [10.78, 1.56, 8.01], [9.4, 3.88, 7.97], [0.16, 7.81, 10.17], [4.15, 0.79, 10.29], [2.68, 3.1, 10.26], [4.05, 5.39, 10.26], [2.83, 7.7, 10.22], [6.85, 0.8, 10.28], [5.42, 3.12, 10.3], [6.8, 5.51, 10.27], [5.48, 7.78, 10.31], [9.46, 0.77, 10.3], [8.09, 3.2, 10.23], [-2.57, 7.84, 10.28], [1.36, 0.81, 10.31], [-0.03, 3.16, 10.22], [0.13, 5.48, 10.42]], "top_of_the_easiest_route_A": [[9.93, 3.37, 18.46], [12.0, 1.18, 18.49], [2.04, 4.05, 18.47], [14.06, -0.97, 18.46], [4.16, 1.89, 18.52], [4.92, 4.77, 18.52], [-0.01, 6.21, 18.44], [6.21, -0.24, 18.47], [7.03, 2.67, 18.52], [7.85, 5.52, 18.47], [8.24, -2.38, 18.46], [9.1, 0.5, 18.49], [11.13, -1.67, 18.49], [8.7, 2.19, 19.66], [10.74, 0.0, 19.64], [11.54, 2.84, 19.67], [12.8, -2.11, 19.67], [2.91, 0.68, 19.66], [3.64, 3.53, 19.66], [9.51, 5.06, 19.66], [4.99, -1.45, 19.66], [5.87, 1.4, 19.66], [6.59, 4.39, 19.66], [1.61, 5.72, 19.66], [7.88, -0.72, 19.67], [4.5, 6.45, 19.66], [-0.01, 6.21, 21.76], [3.95, -0.75, 21.79], [2.63, 1.65, 21.8], [1.39, 3.95, 21.79], [2.73, 6.26, 21.79], [6.63, -0.76, 21.79], [5.28, 1.58, 21.92], [4.09, 3.95, 21.92], [5.47, 6.21, 21.8], [9.43, -0.79, 21.76], [8.0, 1.46, 21.8], [6.73, 3.8, 21.92], [8.09, 6.13, 21.79], [12.08, -0.73, 21.76], [10.71, 1.54, 21.76], [9.42, 3.81, 21.79], [7.37, 7.15, 12.42], [9.43, 4.94, 12.38], [4.85, -1.44, 12.34], [0.85, 2.87, 12.37], [1.58, 5.8, 12.4], [7.79, -0.71, 12.36], [2.83, 0.71, 12.34], [3.67, 3.64, 12.44], [4.49, 6.48, 12.41], [10.71, -0.01, 12.41], [5.78, 1.46, 12.38], [6.56, 4.31, 12.38], [8.67, 2.11, 12.39], [-1.7, 6.66, 13.54], [0.38, 4.54, 13.54], [1.18, 7.44, 13.58], [2.47, 2.39, 13.58], [3.25, 5.3, 13.58], [9.47, -1.17, 13.58], [4.52, 0.26, 13.51], [5.33, 3.12, 13.56], [6.15, 5.96, 13.58], [12.38, -0.46, 13.57], [7.41, 0.97, 13.57], [8.22, 3.8, 13.58], [10.34, 1.69, 13.56], [7.82, 5.49, 14.78], [9.9, 3.35, 14.77], [-0.05, 6.22, 14.76], [11.98, 1.2, 14.78], [2.03, 4.08, 14.78], [2.86, 6.95, 14.79], [3.29, -0.94, 14.76], [4.11, 1.91, 14.76], [4.93, 4.78, 14.79], [11.14, -1.66, 14.8], [6.16, -0.22, 14.75], [6.99, 2.64, 14.78], [9.07, 0.49, 14.78], [9.49, 5.02, 16.01], [11.56, 2.87, 16.02], [1.63, 5.74, 16.02], [2.88, 0.72, 16.02], [3.7, 3.58, 16.03], [4.52, 6.45, 16.03], [4.94, -1.42, 16.01], [5.77, 1.44, 16.03], [6.59, 4.3, 16.04], [12.8, -2.14, 16.02], [7.83, -0.69, 16.02], [8.66, 2.16, 16.03], [10.73, 0.01, 16.03], [8.26, 3.84, 17.28], [10.34, 1.68, 17.26], [0.41, 4.54, 17.27], [12.39, -0.48, 17.26], [2.47, 2.38, 17.28], [3.28, 5.25, 17.29], [9.08, 6.68, 17.27], [4.54, 0.24, 17.28], [5.36, 3.11, 17.31], [6.17, 5.98, 17.28], [6.6, -1.9, 17.27], [7.44, 0.97, 17.28], [9.49, -1.18, 17.27], [-4.0, 8.56, 1.43], [0.0, 1.53, 1.43], [-1.36, 3.87, 1.46], [-2.66, 6.24, 1.44], [-1.3, 8.57, 1.45], [2.69, 1.55, 1.41], [1.33, 3.85, 1.44], [0.02, 6.21, 1.48], [1.41, 8.51, 1.44], [5.42, 1.55, 1.41], [4.04, 3.86, 1.41], [2.73, 6.17, 1.44], [4.08, 8.52, 1.43], [8.09, 1.53, 1.42], [6.74, 3.89, 1.41], [5.41, 6.22, 1.41], [-2.63, 7.76, 3.63], [1.39, 0.77, 3.62], [0.03, 3.08, 3.62], [-1.31, 5.43, 3.64], [0.06, 7.76, 3.63], [4.09, 0.78, 3.62], [2.73, 3.09, 3.61], [1.39, 5.41, 3.63], [2.75, 7.74, 3.62], [6.77, 0.77, 3.63], [5.42, 3.1, 3.61], [4.08, 5.41, 3.61], [5.43, 7.74, 3.62], [9.45, 0.76, 3.62], [8.09, 3.09, 3.63], [6.76, 5.43, 3.61], [-1.26, 6.99, 5.8], [2.76, -0.02, 5.8], [1.39, 2.3, 5.8], [0.05, 4.63, 5.8], [1.43, 6.98, 5.79], [5.46, 0.02, 5.84], [4.09, 2.31, 5.81], [2.73, 4.63, 5.79], [4.11, 6.96, 5.82], [8.14, -0.01, 5.82], [6.76, 2.33, 5.82], [5.42, 4.65, 5.8], [6.79, 6.98, 5.82], [10.81, -0.02, 5.82], [9.45, 2.31, 5.81], [8.11, 4.65, 5.81], [0.12, 6.2, 7.92], [4.16, -0.77, 8.0], [2.73, 1.49, 7.95], [1.36, 3.8, 7.97], [2.76, 6.17, 7.98], [6.8, -0.77, 7.98], [5.4, 1.59, 8.15], [4.03, 3.87, 7.93], [5.48, 6.21, 8.03], [9.48, -0.82, 8.04], [8.1, 1.55, 8.02], [6.76, 3.91, 7.98], [8.2, 6.23, 7.99], [12.21, -0.79, 8.03], [10.78, 1.52, 8.01], [9.44, 3.89, 7.99], [1.85, 5.0, 10.27], [0.57, 7.46, 10.24], [3.19, 2.7, 10.25], [4.64, 4.97, 10.35], [3.16, 7.36, 10.34], [6.93, 0.6, 10.28], [7.18, 5.65, 10.36], [5.72, 7.75, 10.36], [9.53, 0.64, 10.32], [8.02, 3.15, 10.26], [-1.02, 5.49, 10.14], [-2.27, 8.02, 10.34], [1.43, 0.8, 10.26], [-0.07, 3.03, 10.24], [5.61, 2.76, 10.27]]}, "notes_on_the_results": {"doubts": ["For S in place of Rh, with one Rh vacancy, at the interface: its highest hop along [-101] moves 7 atoms at once, by 9.2 Å in all, in a cell only 10.7 Å wide, so its barrier may depend on that width.", "For S in place of Rh, with one Rh vacancy, at the interface: its highest hop along [1-21] moves 7 atoms at once, by 9.2 Å in all, in a cell only 10.7 Å wide, so its barrier may depend on that width."]}, "run_times": ["search for forms and paths on the learned potential PET-MAD, 44 runs (107 to 188 atoms): 2 to 3,311 s each on 8 vCPUs (AMD EPYC, AMD EPYC 9755, Intel Xeon).", "search for forms and paths on the learned potential PET-MAD, 3 runs (186 to 188 atoms): 97 to 16,201 s each on 16 vCPUs (AMD EPYC, AMD EPYC 9755).", "r²SCAN relaxations of forms, paths and saddles in the DFT code, 73 runs (186 to 188 atoms): 197 to 5,456 s each on 16 vCPUs (AMD EPYC, Intel Xeon).", "r²SCAN single point, with a search for lower electronic states, in the DFT code, 22 runs (107 to 188 atoms): 36 to 136 s each on one H100.", "PBEsol stresses of the perfect crystal, for its lattice, in the DFT code (1 atoms): 6 s on 16 vCPUs (AMD EPYC).", "PBEsol single point, with a search for lower electronic states, in the DFT code, 12 runs (107 to 188 atoms): 23 to 73 s each on one H100.", "RPBE stresses of the perfect crystal, for its lattice, in the DFT code (1 atoms): 5 s on 16 vCPUs (AMD EPYC).", "RPBE single point, with a search for lower electronic states, in the DFT code, 13 runs (107 to 188 atoms): 24 to 77 s each on one H100.", "r²SCAN relaxations of forms, paths and saddles in the DFT code, 29 runs (188 atoms): 15 to 227 s each on one H100.", "force constants on the learned potential PET-MAD, from which DFT's optimiser starts, 15 runs (188 atoms): 59 to 111 s each on 8 vCPUs (AMD EPYC 9755).", "r²SCAN single point, with a search for lower electronic states, in the DFT code (187 atoms): 116 s on one H200.", "PBEsol single point, with a search for lower electronic states, in the DFT code, 2 runs (108 to 187 atoms): 21 to 75 s each on one H200.", "r²SCAN relaxations of forms, paths and saddles in the DFT code, 18 runs (107 to 109 atoms): 94 to 2,979 s each on 8 vCPUs (AMD EPYC, Intel Xeon).", "r²SCAN single point, with a search for lower electronic states, in the DFT code, 2 runs (108 to 109 atoms): 360 to 570 s each on 16 vCPUs (AMD EPYC, Intel Xeon).", "PBEsol single point, with a search for lower electronic states, in the DFT code, 2 runs (108 to 109 atoms): 244 to 391 s each on 16 vCPUs (Intel Xeon).", "RPBE single point, with a search for lower electronic states, in the DFT code, 2 runs (108 to 109 atoms): 370 to 612 s each on 16 vCPUs (AMD EPYC, Intel Xeon).", "RPBE single point, with a search for lower electronic states, in the DFT code (108 atoms): 22 s on one H200."]}